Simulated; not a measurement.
{"step": "CHNH2* → CHNH* + H*", "face": "β-Mo₂N(001)", "method": "r²SCAN+rVV10 single points in two plane-wave PAW programs, our DFT code and VASP 6.6.1 (at 600 eV, mostly on its GW or hard potentials, with real-space projectors and from a rough start in RPBE), on a saddle and the minima on its two sides, as rev-vdW-DF2 made them from a learned potential's path. They share the slab of 108 atoms, the k-mesh and the smearing. Both values are without spin, so that they can be compared. rev-vdW-DF2 found no moment at the saddle, though r²SCAN may have a lower, magnetic state. The minima needn't be the lowest states of the reactants and products, and a star marks what is adsorbed. This tests the programs, and says nothing of the functional's own error.", "bonded": {"before": "C to 2 Mo; N to 1 Mo", "top": "C to 2 Mo; N to 2 Mo; H to 1 Mo", "after": "C to 2 Mo; N to 2 Mo; H to 2 Mo"}, "top_above_the_minimum_before_it_eV": {"our DFT code": 0.806, "VASP": 0.799, "difference": "0.007 eV, 0.9% of their mean size"}, "top_above_the_minimum_after_it_eV": {"our DFT code": 1.337, "VASP": 1.337, "difference": "0.000 eV, 0.0% of their mean size"}, "run_times": ["r²SCAN+rVV10 single point on a slab in our DFT code, with a search for lower electronic states, 3 runs (113 atoms): 221 to 437 s each on 16 vCPUs (AMD EPYC, Intel Xeon)."]}